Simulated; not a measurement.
{"property": "how strain changes a point defect's energies", "host": "monoclinic HfO2", "formula": "HfO2", "defect": "Mg on a site of Hf paired with Sc on a site of Hf", "symbol": "Mg_Hf–Sc_Hf", "method": "Plane-wave PAW DFT, in a supercell of 144 sites with one k-point away from Γ, Gaussian smearing of 0.01 eV and no symmetry, at 0 K and without vibrations, dispersion or spin–orbit coupling. Each charge starts from its own lowest site, structure and spin, which a search of many sites, rebonded shapes and random moves had found in r²SCAN and HSE06, without strain and with an older build. HSE06 relaxed the atoms to 0.005 eV/Å without strain, and to 0.01 at each strain of the series. DD-r²SCAN and r²SCAN each moved the atoms again, without strain. Each method has its own lattice and elastic constants, and its cutoff's middle is 510 eV in HSE06, 570 eV in DD-r²SCAN and 570 eV in r²SCAN. DD-r²SCAN is a dielectric-dependent global hybrid on r²SCAN, whose 22.0% of exact exchange is the inverse of r²SCAN's optical permittivity. Each relaxed cell was searched for lower electronic states, with an open shell's net spin held. A strained one starts from the unstrained structure and magnetic order, so another form may come lower under strain. Dipoles come from the stress less the perfect supercell's, averaged over the defect's own symmetry. Charged formation energies have Kumagai and Oba's correction, with r²SCAN's static permittivity and its slope in the strain. Their dipoles take the band edge's own slope, in place of the program's estimated offset.", "known_error": "Against measurements, and as a share of their mean size, HSE06 missed the volumes of 12 dopants in Si, Ge, GaAs and diamond by 20% on average, the pressure shifts of 16 levels in Si, Ge, GaAs and InP by 19%, and the traceless dipoles of 6 defects in Si and diamond by 26%, with every clear sign right. Most of those levels' shifts are largely the band's own. No other host was checked, and so no oxide or nitride.", "definitions": "Strain and stress are positive in tension. The conventional cell's a lies along x and its b in the plane of x and y, and tensors are listed as xx, yy, zz, yz, xz and xy. The elastic dipole is minus the formation energy's slope in the strain, with the atoms' chemical potentials fixed. The relaxation volume is that energy's slope in the pressure, where 1 Å³ is 6.24 meV/GPa. It's the crystal's change of volume at a fixed number of sites. An atom's listed neighbours are only its nearest, and may leave out bonds that are over about a tenth longer. A charged defect's values depend on where its electrons go, and have the Fermi level tied to the valence band's top unless they name the conduction band. Where a strain splits either edge, dipoles and slopes take its mean, while the series takes the highest valence state and the lowest conduction one. Under biaxial strain the crystal is a film on the named plane with a free face, and under uniaxial stress a bar along the named direction with free sides, both by linear elasticity. The values hold only for the printed form and its copies under the host's symmetry. Any form on an unlike site or along an unlike bond wasn't strained, though it can lie close in energy and have slopes of the other sign.", "notes": ["At the charge -3: In the search this pair lay above its separated parts at every Fermi level, so it isn't bound, and would last only while they can't move.", "By the search it can also take the charge +1 and +2, at which it wasn't strained.", "All the methods share a supercell and k-point that needn't have the host's symmetry. Where an unpaired electron has nearly equal orbitals to choose from, that can pick one or turn the dipole."], "host_crystal": {"space_group": "P2_1/c", "a_b_c_Å": {"HSE06": [5.127, 5.174, 5.302], "DD-r²SCAN": [5.102, 5.164, 5.274], "r²SCAN": [5.113, 5.182, 5.295]}, "β_in_HSE06_degrees": 99.6, "volume_per_atom_Å3": {"HSE06": 11.56, "DD-r²SCAN": 11.42, "r²SCAN": 11.53}, "bulk_modulus_GPa": {"HSE06": 209, "DD-r²SCAN": 202, "r²SCAN": 195}, "elastic_constants_in_HSE06_GPa": {"C11": 358, "C12": 180, "C13": 107, "C15": 45, "C22": 421, "C23": 174, "C25": -9, "C33": 305, "C35": 2, "C44": 97, "C46": -11, "C55": 101, "C66": 141}, "band_gap_eV": {"HSE06": 5.72, "DD-r²SCAN": 6.59, "r²SCAN": 4.59}, "gap_under_pressure_meV_per_GPa": {"HSE06": 0.4, "DD-r²SCAN": 7.8, "r²SCAN": 5.4}, "dipole_to_add_per_unit_charge_for_the_conduction_band_in_HSE06_eV": [0.9, 1.7, -2.1, 0.0, -2.7, 0.0]}, "states": [{"charge": 0, "net_spin_μB": 1, "structure_in_HSE06": {"point_group_within_0.04_Å": "1", "in_words": "One Mg has 6 O at 1.99 to 2.27 Å, and lies 0.33 Å from a site of Hf, which in the perfect crystal has 7 neighbours at a mean 2.15 Å. One Sc has 7 O at 2.10 to 2.28 Å, and lies 0.16 Å from a site of Hf, which in the perfect crystal has 7 neighbours at a mean 2.15 Å. One O lies between the sites, with 1 O at 1.31 Å and 1 Hf at 2.32 Å. A site of O, which in the perfect crystal has 3 neighbours at a mean 2.08 Å, is empty, with 2 Hf at 2.22 to 2.29 Å and 1 Mg at 2.34 Å from its middle. The host's other largest moves are O by 0.69 Å. The largest moments, in μB, are 0.42 on O and 0.42 on O.", "nearest_atoms_Å": ["Mg -0.56 -1.54 -0.58", "O 0.71 0.31 -0.28", "Sc -0.94 0.97 2.10", "O 0.69 -0.13 0.96", "O -1.11 -2.82 -2.01", "O -1.52 -2.87 0.67", "O 1.33 -2.32 -0.21", "O 0.87 2.01 2.37", "O -1.49 2.39 0.62", "O -1.95 2.44 3.27", "O 0.00 0.06 3.77", "O -2.45 -0.23 3.10", "O -1.94 -0.19 0.48", "Hf 2.68 1.37 -0.93", "O -1.35 -0.21 -2.20", "Hf -0.03 0.94 -3.29"]}, "Bader_charges_and_volumes_in_HSE06": "Mg +1.77 e and 4.9 Å³; Sc +2.17 e and 8.2 Å³; O -0.45 e and 11.5 Å³; the perfect host's Hf +2.77 e and 9.8 Å³; the perfect host's O -1.39 e and 12.5 Å³", "elastic_dipole_eV": {"HSE06": [4.8, -3.8, -0.5, 0.9, 2.0, 0.1], "DD-r²SCAN": [5.5, -4.4, 1.1, 1.0, 1.5, 0.2], "r²SCAN": [5.3, -5.1, 0.0, 0.8, 2.0, -0.3]}, "relaxation_volume_Å3": {"HSE06": 0.7, "DD-r²SCAN": 1.9, "r²SCAN": 1.2}, "slopes_of_the_formation_energy": {"meV_per_%_of_biaxial_strain": {"(0 0 1)": {"HSE06": -8, "DD-r²SCAN": 4, "r²SCAN": 5}}, "meV_per_%_of_strain_under_uniaxial_stress": {"[1 0 0]": {"HSE06": -54, "DD-r²SCAN": -65, "r²SCAN": -63}}}}, {"charge": -1, "net_spin_μB": 0, "structure_in_HSE06": {"point_group_within_0.1_Å": "1", "in_words": "One Mg has 7 O at 2.03 to 2.30 Å, and lies 0.22 Å from a site of Hf, which in the perfect crystal has 7 neighbours at a mean 2.15 Å. One Sc has 6 O at 2.07 to 2.25 Å, and lies 0.15 Å from a site of Hf, which in the perfect crystal has 7 neighbours at a mean 2.15 Å. The host's other largest moves are O by 0.88 Å and O by 0.59 Å.", "nearest_atoms_Å": ["Mg -0.21 -1.21 1.34", "Sc 0.21 1.21 -1.34", "O -0.83 -2.52 -0.07", "O 1.59 -2.14 1.72", "O -0.39 2.66 -2.69", "O 1.46 -0.34 -1.91", "O 0.97 0.46 1.52", "O 1.97 2.16 -0.80", "O -1.21 0.09 -0.28", "O -1.28 -2.57 2.60", "O -0.86 0.11 -2.93", "O -0.80 2.74 -0.03", "O -1.71 0.13 2.44", "O 0.90 0.05 2.92"]}, "Bader_charges_and_volumes_in_HSE06": "Mg +1.77 e and 4.9 Å³; Sc +2.16 e and 8.6 Å³", "elastic_dipole_eV": {"HSE06": [5.1, -5.6, -3.5, 1.2, 2.8, -2.2], "DD-r²SCAN": [6.5, -6.2, -0.9, 1.3, 2.1, -2.3], "r²SCAN": [6.4, -5.4, -1.3, 1.3, 2.3, -2.2]}, "relaxation_volume_Å3": {"HSE06": -0.6, "DD-r²SCAN": 1.1, "r²SCAN": 0.9}, "relaxation_volume_with_the_Fermi_level_at_the_conduction_band_Å3": {"HSE06": -0.7, "DD-r²SCAN": -0.1, "r²SCAN": 0.0}, "slopes_of_the_formation_energy": {"meV_per_%_of_biaxial_strain": {"(0 0 1)": {"HSE06": -18, "DD-r²SCAN": -6, "r²SCAN": -15}}, "meV_per_%_of_strain_under_uniaxial_stress": {"[1 0 0]": {"HSE06": -64, "DD-r²SCAN": -80, "r²SCAN": -74}}}}, {"charge": -3, "net_spin_μB": 0, "structure_in_HSE06": {"point_group_within_0.1_Å": "1", "in_words": "One Mg has 6 O at 2.02 to 2.28 Å, and lies on a site of Hf, which in the perfect crystal has 7 neighbours at a mean 2.15 Å. One Sc has 7 O at 2.06 to 2.35 Å, and lies on a site of Hf, which in the perfect crystal has 7 neighbours at a mean 2.15 Å.", "nearest_atoms_Å": ["Mg -0.19 1.46 1.31", "Sc 0.19 -1.45 -1.31", "O 1.51 0.40 1.58", "O 1.94 -0.41 -1.06", "O 0.91 3.03 0.52", "O 1.36 -3.01 -2.09", "O 0.94 -2.18 0.55", "O -0.96 0.08 -0.17", "O 0.51 2.19 3.21", "O -0.48 -0.01 -2.80", "O -1.42 -2.62 -0.35", "O -1.39 -0.08 2.49", "O -1.88 2.65 2.27", "O -0.99 -2.56 -3.02"]}, "Bader_charges_and_volumes_in_HSE06": "Mg +1.77 e and 4.9 Å³; Sc +2.17 e and 8.3 Å³", "elastic_dipole_eV": {"HSE06": [12.2, -1.7, -1.3, 0.1, -0.1, -0.7], "DD-r²SCAN": [13.7, -2.5, 2.1, 0.1, -0.7, -0.8], "r²SCAN": [12.9, -2.3, 1.3, 0.1, -0.4, -0.7]}, "relaxation_volume_Å3": {"HSE06": 3.1, "DD-r²SCAN": 5.5, "r²SCAN": 4.9}, "relaxation_volume_with_the_Fermi_level_at_the_conduction_band_Å3": {"HSE06": 3.0, "DD-r²SCAN": 1.8, "r²SCAN": 2.3}, "slopes_of_the_formation_energy": {"meV_per_%_of_biaxial_strain": {"(0 0 1)": {"HSE06": -117, "DD-r²SCAN": -94, "r²SCAN": -95}}, "meV_per_%_of_strain_under_uniaxial_stress": {"[1 0 0]": {"HSE06": -131, "DD-r²SCAN": -150, "r²SCAN": -139}}}}], "levels": [{"transition": "(0/-1)", "notes": ["These charges' lowest forms are different centres, on unlike sites, along unlike axes or with their parts exchanged. So this level and its shifts hold only if the defect can move from one to the other."], "above_the_valence_band_eV": {"HSE06": 1.01, "DD-r²SCAN": 1.38, "r²SCAN": 0.35}, "growth_of_its_distance_from_the_valence_band_meV_per_GPa": {"HSE06": -8, "DD-r²SCAN": -4, "r²SCAN": -2}, "growth_of_its_distance_from_the_conduction_band_meV_per_GPa": {"HSE06": 8, "DD-r²SCAN": 12, "r²SCAN": 7}}, {"transition": "(-1/-3)", "notes": ["These charges' lowest forms are different centres, on unlike sites, along unlike axes or with their parts exchanged. So this level and its shifts hold only if the defect can move from one to the other."], "above_the_valence_band_eV": {"HSE06": 1.65, "DD-r²SCAN": 2.02, "r²SCAN": 0.79}, "growth_of_its_distance_from_the_valence_band_meV_per_GPa": {"HSE06": 12, "DD-r²SCAN": 14, "r²SCAN": 13}, "growth_of_its_distance_from_the_conduction_band_meV_per_GPa": {"HSE06": -11, "DD-r²SCAN": -6, "r²SCAN": -7}}], "agreement_of_the_methods": "Each of the defect's volumes and slopes has 3 methods. Of the 13 that aren't close to zero, they differ on the sign of 1 (the volume of the charge -1), and their range is a median 43% of the largest size. They agree on the order of the charges' volumes.", "series_in_HSE06": {"hydrostatic_pressure": {"volume_change_%": [-1.5, 0.0, 1.5], "pressure_GPa": [3.05, 0.0, -3.16], "band_gap_eV": [5.732, 5.718, 5.723], "charge_0": {"change_in_formation_energy_meV": [22, 0, -10], "mean_distance_from_Mg_to_its_4_nearest_O_Å": [2.071, 2.082, 2.094], "mean_distance_from_Sc_to_its_7_nearest_O_Å": [2.152, 2.165, 2.178]}, "charge_-1": {"change_in_formation_energy_meV": [8, 0, 25], "mean_distance_from_Mg_to_its_4_nearest_O_Å": [2.064, 2.072, 2.081], "mean_distance_from_Sc_to_its_6_nearest_O_Å": [2.116, 2.128, 2.141]}, "charge_-3": {"change_in_formation_energy_meV": [89, 0, -47], "mean_distance_from_Mg_to_its_4_nearest_O_Å": [2.095, 2.101, 2.109], "mean_distance_from_Sc_to_its_6_nearest_O_Å": [2.142, 2.152, 2.163]}, "(0/-1)_between_different_centres_above_the_valence_band_eV": [1.0, 1.015, 1.049], "(-1/-3)_between_different_centres_above_the_valence_band_eV": [1.695, 1.654, 1.618]}, "biaxial_strain_on_(0 0 1)": {"strain_%": [-2.0, -1.0, 0.0, 1.0, 2.0], "stress_GPa": [-8.91, -4.41, 0.0, 4.24, 8.28], "volume_change_per_unit_strain": 1.08, "band_gap_eV": [5.882, 5.782, 5.718, 5.67, 5.63], "rise_of_the_valence_top_beyond_its_mean_slope_meV": [-37, -8, 0, -7, -28], "charge_0": {"change_in_formation_energy_meV": [-29, -4, 0, -20, -66], "mean_distance_from_Mg_to_its_4_nearest_O_Å": [2.051, 2.067, 2.082, 2.098, 2.114], "mean_distance_from_Sc_to_its_7_nearest_O_Å": [2.144, 2.154, 2.165, 2.175, 2.187]}, "charge_-1": {"change_in_formation_energy_meV": [20, 13, 0, -25, -64], "mean_distance_from_Mg_to_its_4_nearest_O_Å": [2.034, 2.053, 2.072, 2.093, 2.113], "mean_distance_from_Sc_to_its_6_nearest_O_Å": [2.109, 2.118, 2.128, 2.139, 2.151]}, "charge_-3": {"change_in_formation_energy_meV": [280, 125, 0, -111, -214], "mean_distance_from_Mg_to_its_4_nearest_O_Å": [2.074, 2.087, 2.101, 2.114, 2.126], "mean_distance_from_Sc_to_its_6_nearest_O_Å": [2.126, 2.138, 2.152, 2.165, 2.178]}, "(0/-1)_between_different_centres_above_the_valence_band_eV": [1.064, 1.032, 1.015, 1.01, 1.017], "(-1/-3)_between_different_centres_above_the_valence_band_eV": [1.784, 1.711, 1.654, 1.611, 1.579]}, "uniaxial_stress_along_[1 0 0]": {"strain_%": [-1.0, 0.0, 1.0], "stress_GPa": [-2.48, 0.0, 2.59], "volume_change_per_unit_strain": 0.49, "band_gap_eV": [5.737, 5.718, 5.7], "charge_0": {"change_in_formation_energy_meV": [55, 0, -54], "mean_distance_from_Mg_to_its_4_nearest_O_Å": [2.077, 2.082, 2.088], "mean_distance_from_Sc_to_its_7_nearest_O_Å": [2.16, 2.165, 2.169]}, "charge_-1": {"change_in_formation_energy_meV": [64, 0, -61], "mean_distance_from_Mg_to_its_4_nearest_O_Å": [2.071, 2.072, 2.075], "mean_distance_from_Sc_to_its_6_nearest_O_Å": [2.124, 2.128, 2.133]}, "charge_-3": {"change_in_formation_energy_meV": [135, 0, -131], "mean_distance_from_Mg_to_its_4_nearest_O_Å": [2.101, 2.101, 2.101], "mean_distance_from_Sc_to_its_6_nearest_O_Å": [2.149, 2.152, 2.155]}, "(0/-1)_between_different_centres_above_the_valence_band_eV": [1.024, 1.015, 1.008], "(-1/-3)_between_different_centres_above_the_valence_band_eV": [1.689, 1.654, 1.619]}}, "run_times": ["HSE06 relaxation and search for lower states of the perfect supercell, in the DFT code (144 atoms): 42 s on one H200.", "HSE06 relaxation and search for lower states, in the DFT code, 3 runs (144 atoms): 44 to 52 s each on one H100.", "HSE06 relaxations and searches for lower states under strain of the perfect supercell, in the DFT code, 2 runs (144 atoms): 76 to 92 s each on one H200.", "HSE06 relaxations and searches for lower states under strain of the perfect supercell, in the DFT code (144 atoms): 138 s on one H100.", "HSE06 relaxations and searches for lower states under strain, in the DFT code, 3 runs (144 atoms): 293 to 320 s each on one H100.", "DD-r²SCAN relaxation and search for lower states of the perfect supercell, in the DFT code (144 atoms): 56 s on one H200.", "DD-r²SCAN relaxation and search for lower states, in the DFT code, 3 runs (144 atoms): 59 to 69 s each on one H100.", "r²SCAN relaxation and search for lower states of the perfect supercell, in the DFT code (144 atoms): 178 s on 16 vCPUs (AMD EPYC).", "r²SCAN relaxation and search for lower states, in the DFT code, 3 runs (144 atoms): 218 to 360 s each on 16 vCPUs (AMD EPYC 9755, Intel Xeon 6975P-C)."]}